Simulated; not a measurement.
{"material": "amorphous Si₄₂Mg₃₄Sc₂₄ oxide", "family": "silicate, aluminate and oxynitride glasses", "design": {"Al": 0, "Mg": 34, "Sr": 0, "La": 0, "Y": 0, "Sc": 24, "Ta": 0, "Ti": 0, "nitrogen": 0}, "nominal_atomic_percent": {"Si": 16.54, "Mg": 13.39, "Sc": 9.45, "O": 60.63}, "method": "One small cell of this glass, which a learned potential quenched from the melt. r²SCAN in the DFT code relaxed the atoms without spin, in a cell whose volume the potential had set, and HSE06 was run on the result. A gap lies between a cell's highest filled and lowest empty levels at Γ, so tail and defect states count. The formation energy is from the elements' crystals and O₂ and N₂ molecules, with no correction. The quench is many orders of magnitude faster than any real melt's, and the glass has no hydrogen or pores, so a deposited film may be denser or lighter. This composition may crystallise or unmix when it is really melted.", "check_against_measurements": "None of these values has been checked against measurements.", "atoms_in_the_cell": {"Mg": 11, "O": 49, "Sc": 8, "Si": 13}, "shows_crystalline_order": false, "formation_energy_ev_per_atom": -3.103, "r2scan_gap_ev": 4.107, "hse06_gap_ev": 5.276, "relaxation": {"converged": true, "steps": 12, "energy_change_ev": -0.217, "largest_force_left_ev_per_angstrom": 0.031}, "structure_from_the_learned_potential": {"cubic_cell_side_angstrom": 10.039, "positions_angstrom": {"Mg": [[3.73, 4.747, 8.473], [8.262, 2.139, 0.033], [7.039, 8.9, 4.932], [6.347, 6.206, 3.458], [4.623, 1.965, 9.139], [9.077, 5.051, 8.478], [8.726, 3.994, 5.567], [1.703, 7.385, 8.722], [1.844, 2.108, 10.011], [2.374, 2.773, 6.552], [7.024, 1.377, 6.157]], "O": [[9.799, 7.675, 1.682], [3.426, 3.98, 2.499], [5.379, 3.704, 9.067], [8.315, 2.072, 2.077], [6.865, 3.311, 5.985], [9.4, 3.242, 7.331], [8.591, 0.755, 7.335], [3.379, 9.596, 5.639], [7.565, 6.349, 1.41], [0.294, 8.714, 7.97], [1.732, 4.43, 5.303], [4.691, 6.736, 2.46], [0.029, 1.631, 9.301], [0.054, 0.404, 3.408], [1.206, 2.204, 1.861], [9.585, 2.89, 4.148], [9.667, 5.605, 6.481], [5.256, 4.649, 4.306], [8.713, 8.664, 5.981], [2.261, 6.948, 1.025], [6.797, 6.867, 5.545], [0.327, 6.149, 9.617], [7.637, 0.837, 4.219], [2.785, 2.966, 8.499], [2.172, 5.842, 7.514], [2.226, 9.686, 2.214], [8.251, 4.091, 0.068], [4.208, 8.581, 0.602], [7.153, 5.955, 8.137], [1.089, 1.21, 6.763], [2.903, 8.669, 7.742], [5.267, 7.844, 7.389], [6.462, 1.167, 0.169], [4.916, 0.26, 8.145], [2.374, 1.666, 4.035], [1.151, 7.198, 5.356], [7.682, 8.692, 8.532], [6.196, 4.331, 1.964], [3.522, 1.096, 0.522], [5.386, 2.272, 3.256], [4.767, 9.981, 2.707], [0.493, 5.115, 2.111], [5.052, 5.236, 6.762], [7.844, 7.889, 3.465], [4.449, 6.109, 9.861], [7.343, 9.07, 1.276], [4.283, 2.734, 5.872], [8.265, 5.258, 3.967], [5.694, 9.999, 5.795]], "Sc": [[1.553, 9.137, 6.342], [6.36, 5.064, 9.96], [8.997, 6.893, 4.95], [8.441, 4.412, 2.116], [6.545, 0.879, 2.164], [1.623, 3.719, 3.301], [6.143, 9.309, 9.515], [4.295, 0.995, 4.533]], "Si": [[6.14, 6.515, 6.997], [4.965, 3.803, 2.888], [4.364, 9.226, 7.012], [3.938, 6.967, 1.095], [5.384, 3.932, 5.786], [8.936, 1.551, 3.526], [3.679, 9.875, 1.493], [8.161, 7.794, 1.855], [1.491, 0.947, 2.858], [1.278, 5.755, 6.174], [8.838, 9.113, 7.541], [9.898, 1.766, 7.69], [0.687, 6.42, 1.124]]}}, "structure_relaxed_by_dft": {"cubic_cell_side_angstrom": 10.039, "positions_angstrom": {"Mg": [[3.709, 4.719, 8.462], [8.299, 2.144, 0.018], [7.025, 8.938, 4.903], [6.328, 6.239, 3.478], [4.6, 1.934, 9.093], [9.016, 5.059, 8.46], [8.758, 4.024, 5.526], [1.519, 7.326, 8.745], [1.871, 2.072, 9.989], [2.366, 2.764, 6.509], [7.182, 1.46, 6.013]], "O": [[9.816, 7.645, 1.788], [3.464, 3.982, 2.503], [5.374, 3.665, 9.005], [8.381, 2.141, 2.022], [6.89, 3.365, 5.956], [9.414, 3.246, 7.297], [8.574, 0.781, 7.349], [3.423, 9.563, 5.868], [7.576, 6.359, 1.399], [0.202, 8.703, 7.959], [1.723, 4.453, 5.305], [4.687, 6.751, 2.467], [0.047, 1.65, 9.287], [0.123, 0.416, 3.35], [1.312, 2.196, 1.863], [9.66, 2.92, 4.124], [9.637, 5.632, 6.471], [5.29, 4.652, 4.288], [8.734, 8.73, 5.91], [2.247, 6.908, 1.023], [6.763, 6.917, 5.575], [0.226, 6.153, 9.671], [7.767, 0.881, 4.116], [2.781, 2.93, 8.466], [2.113, 5.819, 7.554], [2.316, 9.675, 2.26], [8.229, 4.091, 0.029], [4.232, 8.559, 0.601], [7.087, 5.954, 8.137], [1.073, 1.192, 6.757], [2.699, 8.641, 7.948], [5.106, 7.759, 7.402], [6.494, 1.173, 0.172], [4.873, 0.154, 8.21], [2.398, 1.652, 4.092], [1.132, 7.224, 5.398], [7.572, 8.678, 8.404], [6.199, 4.29, 1.924], [3.574, 1.09, 0.54], [5.4, 2.261, 3.279], [4.862, 9.956, 2.696], [0.484, 5.081, 2.113], [5.013, 5.219, 6.743], [7.784, 7.888, 3.465], [4.421, 6.041, 9.887], [7.435, 9.088, 1.253], [4.285, 2.745, 5.875], [8.261, 5.289, 3.961], [5.839, 0.173, 5.628]], "Sc": [[1.482, 9.162, 6.371], [6.322, 5.0, 9.924], [8.994, 6.913, 4.935], [8.394, 4.454, 2.083], [6.586, 0.938, 2.188], [1.679, 3.746, 3.281], [6.194, 9.317, 9.577], [4.369, 0.953, 4.613]], "Si": [[6.078, 6.503, 6.994], [5.003, 3.786, 2.894], [4.133, 9.079, 7.295], [3.931, 6.944, 1.098], [5.386, 3.934, 5.769], [9.047, 1.601, 3.438], [3.749, 9.862, 1.505], [8.172, 7.787, 1.878], [1.582, 0.948, 2.869], [1.264, 5.764, 6.188], [8.767, 9.131, 7.484], [9.901, 1.771, 7.684], [0.675, 6.403, 1.162]]}}, "run_times": ["a learned potential's quench at 7 K/ps in LAMMPS, 4 melts to a run, 4 runs (399 to 401 atoms): 3,436 to 3,736 s each on 4 vCPUs (Intel Xeon).", "a learned potential's quench of 6 small cells in LAMMPS (81 atoms): 203 s on 4 vCPUs (AMD EPYC).", "r²SCAN relaxation, 6 runs (79 to 84 atoms): 15 to 58 s each on 16 vCPUs (AMD EPYC, Intel Xeon).", "r²SCAN single point, 6 runs (79 to 84 atoms): 6 to 9 s each on 16 vCPUs (AMD EPYC, Intel Xeon).", "HSE06 single point, 6 runs (79 to 84 atoms): 12 to 19 s each on 16 vCPUs (AMD EPYC, Intel Xeon)."]}